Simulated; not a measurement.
{"series": "Thermal ALD from MoCl5 and NH3 and then H2", "what_changes": "the film or its face", "about": "These values are gathered from the members' own records, and the series may have further members that aren't given here. A pair of members is compared in the methods that have both. The methods disagree on it if two put it in opposite orders, each by more than any stated margin, and it's otherwise too close to tell if one is within that margin. Signs are counted likewise. A percentage is null where the mean size is within the margin. Agreement between methods doesn't show that they're right.", "quantities": [{"quantity": "the lowest temperature at which the film grows, limited or not, in K", "methods_and_checks": ["Our own mean-field simulations of thermal ALD on one face of the film, every 25 °C from 50 to 650 °C, with rate constants from plane-wave DFT: rev-vdW-DF2's structures and vibrations, and each functional's single points. Doses are 10 Pa of the precursor for 2 s and 100 Pa of each co-reactant for 10 s. optB88-vdW is close kin to rev-vdW-DF2, and RPBE has no dispersion, which can give a molecule a false barrier to landing. The model has only the film's own surface and buries free carbon only where a quantity says so, so it can miss the decomposition that ends a real window. It assumes that by-products never return, so that an uphill cycle can run, that a dose of Si or B limits itself, and that just one layer of a compound film can react in a cycle, and mixes freely. It also assumes that H and a co-reactant's own species don't crowd the precursor's, though in DFT's layers they do. Many windows rest on that, so a note gives rev-vdW-DF2's value with shared crowding where it differs. Each cycle has its own list of steps, whose choice can change a carbon-bearing precursor's growth hundreds of times, and decide whether there is any. A full layer can jam, since a step's products need their whole size in it, which can give a false lack of growth. Growth can be very sensitive to those sizes: making one residue 7% smaller cut one cycle's a hundredfold, and giving fragments that differ only in H their own sizes, in place of one, moved some onsets by over 200 K, in several functionals alike. Growth counts as the film's where it's near its composition, the precursor doesn't go on depositing with its residues, and no one foreign solid stays favoured, with over one atom a nm² of its foreign elements on the face, through all the doses (in unlimited growth, the precursor's) of the last cycle, or of most of the last ones where they swing. One usually is after some dose, so a real film may be impure. Growth doesn't count as self-limited where a longer dose of the precursor, or of a co-reactant with Al or Zn, was found to raise the deposit steeply, to several layers. All four functionals put every checked deposition from a halide, a carbonyl or RuO4 too far uphill, by about half of its enthalpy's mean size, so a lack of growth, or etching, may be false even where they agree. This model missed our pass mark against published processes (70% of each outcome right, and temperatures within 50 K, better than guessing their median and 75% in order). So did an earlier version, whose cases guided its changes. It ran at its own doses, on flat faces, and is fitted to no case, but wasn't built blind to any. Growth counted, self-limited or not, at any temperature that the paper tried, unless one foreign solid stayed favoured. The figures are rev-vdW-DF2's. Its new cases are too few for a pass. Of 6 processes that grew the metal, it grew it in 3, but all of those are just old cases with one more dose. In 6 that grew an oxide or a nitride, it grew no metal, but nothing else either. For 7 precursors, its temperatures of decomposition were a mean 219 K from the published ones (42% of the absolute temperature; +162 K with its sign), or 120 K (23%; +40 K) if their carbon can become graphite, against 85 K for guessing their median. Many of the published ones are only upper bounds, and one is disputed. On the old cases, which are no test of the changes, it grew the metal in 19 of the 24 that did (RPBE in 4, and rev-vdW-DF2 in 2 if every adsorbate crowds every other), and wrongly in 3 of the 11 that didn't. It was off by 78 K (16%; +58 K) in 18 lowest reported temperatures of growth, against 47 K for guessing, and by 267 K (50%; +255 K) in 8 of decomposition, or 126 K (24%; +37 K) with graphite, against 86 K. Temperatures outside 50 to 650 °C count as those ends, and without graphite 9 of the 15 precursors didn't decompose below 650 °C. Most of the processes that grew the metal burn the ligands of Ru, Rh or Ir, and none confirms the model's growth from a chloride, or of a silicide or an aluminide. The model also missed our pass mark on published processes for Co, Cu, Ni, Pt, W and four nitrides, with no silicide or aluminide among them. They were listed beforehand, but the model was then changed after runs on closely related cycles, and a few weren't calculated. In rev-vdW-DF2 it grew the metal in 13 of 15 that did (7 if every adsorbate crowds every other, and 4 in RPBE), though two of those were only a Cu precursor's own decomposition. The count stayed at 13 until more of nitrogen's steps were added, which made it 14, but that came after these results had been seen, so the gain is no test. It grew the metal in just 2 of 12 more that had been set aside as poorer tests. It grew a conducting nitride in 2 of 10 that did, and only from 450 °C. Of 28 that gave an oxide, another nitride or nothing, it wrongly grew the conductor in 11 (4 with that crowding), and nothing in 14. With O₂ or O₃ as the only co-reactant, all 12 processes of Co, Cu, Ni and W really gave oxides, but it gave the metal in 7. It was off by a mean 122 K (23% of the absolute temperature; +89 K with its sign) in 11 lowest reported temperatures of growth, most of all on the nitrides, against 79 K for guessing their median. In 11 temperatures of decomposition, many only bounds and none on Cu or Ni, it was off by 264 K (51%; +264 K), or 135 K (26%; +84 K) with graphite, against 66 K. Those figures count as 650 °C the 2 that didn't grow below that, and the 7 that didn't decompose (1 with graphite)."], "members": [{"member": "Mo(110)", "note": "With shared crowding, 773 K. The cycles already deposit from 698 K in rev-vdW-DF2 (solid Mo2N) and 698 K in optB88-vdW (solid Mo2N), and only the favouring of that solid keeps this from counting. How much of it would form wasn't calculated. MoCl4 leaves as fast as its vapour pressure in the model allows at 50 °C in optB88-vdW. That rate is an upper bound, and the pressure can be several powers of ten off, so any etching, onset or end of growth there is unsure.", "rev-vdW-DF2": 723.0, "r²SCAN+rVV10": 773.0, "optB88-vdW": 723.0, "RPBE": 623.0}, {"member": "β-Mo₂N(001)", "note": "None up to 923 K in r²SCAN+rVV10, optB88-vdW and RPBE. With shared crowding, none. On a nitride the model has only some of the states through which a real cycle may run, and the metal has to lose its halogens and organic ligands before it joins the film. That can decide the outcome, so a lack of growth may be false. In rev-vdW-DF2 a deposit of another composition grows at 525 to 550 and 600 to 625 °C, which doesn't count as the film. At 525 °C the solids gain 1.0 N for each Mo. Near or below the simulated amounts of N*, DFT's layers rebuild the face or react, so their saturation is unsure, and a real face may go on reacting.", "rev-vdW-DF2": 923.0}]}, {"quantity": "the width of the film's window of self-limited growth up to 400 °C, in K (25 for each temperature in it)", "methods_and_checks": ["Our own mean-field simulations of thermal ALD on one face of the film, every 25 °C from 50 to 650 °C, with rate constants from plane-wave DFT: rev-vdW-DF2's structures and vibrations, and each functional's single points. Doses are 10 Pa of the precursor for 2 s and 100 Pa of each co-reactant for 10 s. optB88-vdW is close kin to rev-vdW-DF2, and RPBE has no dispersion, which can give a molecule a false barrier to landing. The model has only the film's own surface and buries free carbon only where a quantity says so, so it can miss the decomposition that ends a real window. It assumes that by-products never return, so that an uphill cycle can run, that a dose of Si or B limits itself, and that just one layer of a compound film can react in a cycle, and mixes freely. It also assumes that H and a co-reactant's own species don't crowd the precursor's, though in DFT's layers they do. Many windows rest on that, so a note gives rev-vdW-DF2's value with shared crowding where it differs. Each cycle has its own list of steps, whose choice can change a carbon-bearing precursor's growth hundreds of times, and decide whether there is any. A full layer can jam, since a step's products need their whole size in it, which can give a false lack of growth. Growth can be very sensitive to those sizes: making one residue 7% smaller cut one cycle's a hundredfold, and giving fragments that differ only in H their own sizes, in place of one, moved some onsets by over 200 K, in several functionals alike. Growth counts as the film's where it's near its composition, the precursor doesn't go on depositing with its residues, and no one foreign solid stays favoured, with over one atom a nm² of its foreign elements on the face, through all the doses (in unlimited growth, the precursor's) of the last cycle, or of most of the last ones where they swing. One usually is after some dose, so a real film may be impure. Growth doesn't count as self-limited where a longer dose of the precursor, or of a co-reactant with Al or Zn, was found to raise the deposit steeply, to several layers. All four functionals put every checked deposition from a halide, a carbonyl or RuO4 too far uphill, by about half of its enthalpy's mean size, so a lack of growth, or etching, may be false even where they agree. This model missed our pass mark against published processes (70% of each outcome right, and temperatures within 50 K, better than guessing their median and 75% in order). So did an earlier version, whose cases guided its changes. It ran at its own doses, on flat faces, and is fitted to no case, but wasn't built blind to any. Growth counted, self-limited or not, at any temperature that the paper tried, unless one foreign solid stayed favoured. The figures are rev-vdW-DF2's. Its new cases are too few for a pass. Of 6 processes that grew the metal, it grew it in 3, but all of those are just old cases with one more dose. In 6 that grew an oxide or a nitride, it grew no metal, but nothing else either. For 7 precursors, its temperatures of decomposition were a mean 219 K from the published ones (42% of the absolute temperature; +162 K with its sign), or 120 K (23%; +40 K) if their carbon can become graphite, against 85 K for guessing their median. Many of the published ones are only upper bounds, and one is disputed. On the old cases, which are no test of the changes, it grew the metal in 19 of the 24 that did (RPBE in 4, and rev-vdW-DF2 in 2 if every adsorbate crowds every other), and wrongly in 3 of the 11 that didn't. It was off by 78 K (16%; +58 K) in 18 lowest reported temperatures of growth, against 47 K for guessing, and by 267 K (50%; +255 K) in 8 of decomposition, or 126 K (24%; +37 K) with graphite, against 86 K. Temperatures outside 50 to 650 °C count as those ends, and without graphite 9 of the 15 precursors didn't decompose below 650 °C. Most of the processes that grew the metal burn the ligands of Ru, Rh or Ir, and none confirms the model's growth from a chloride, or of a silicide or an aluminide. The model also missed our pass mark on published processes for Co, Cu, Ni, Pt, W and four nitrides, with no silicide or aluminide among them. They were listed beforehand, but the model was then changed after runs on closely related cycles, and a few weren't calculated. In rev-vdW-DF2 it grew the metal in 13 of 15 that did (7 if every adsorbate crowds every other, and 4 in RPBE), though two of those were only a Cu precursor's own decomposition. The count stayed at 13 until more of nitrogen's steps were added, which made it 14, but that came after these results had been seen, so the gain is no test. It grew the metal in just 2 of 12 more that had been set aside as poorer tests. It grew a conducting nitride in 2 of 10 that did, and only from 450 °C. Of 28 that gave an oxide, another nitride or nothing, it wrongly grew the conductor in 11 (4 with that crowding), and nothing in 14. With O₂ or O₃ as the only co-reactant, all 12 processes of Co, Cu, Ni and W really gave oxides, but it gave the metal in 7. It was off by a mean 122 K (23% of the absolute temperature; +89 K with its sign) in 11 lowest reported temperatures of growth, most of all on the nitrides, against 79 K for guessing their median. In 11 temperatures of decomposition, many only bounds and none on Cu or Ni, it was off by 264 K (51%; +264 K), or 135 K (26%; +84 K) with graphite, against 66 K. Those figures count as 650 °C the 2 that didn't grow below that, and the 7 that didn't decompose (1 with graphite)."], "members": [{"member": "Mo(110)", "note": "MoCl4 leaves as fast as its vapour pressure in the model allows at 50 °C in optB88-vdW. That rate is an upper bound, and the pressure can be several powers of ten off, so any etching, onset or end of growth there is unsure.", "rev-vdW-DF2": 0.0, "r²SCAN+rVV10": 0.0, "optB88-vdW": 0.0, "RPBE": 25.0}, {"member": "β-Mo₂N(001)", "note": "On a nitride the model has only some of the states through which a real cycle may run, and the metal has to lose its halogens and organic ligands before it joins the film. That can decide the outcome, so a lack of growth may be false. In rev-vdW-DF2 a deposit of another composition grows at 525 to 550 and 600 to 625 °C, which doesn't count as the film. At 525 °C the solids gain 1.0 N for each Mo. Near or below the simulated amounts of N*, DFT's layers rebuild the face or react, so their saturation is unsure, and a real face may go on reacting.", "rev-vdW-DF2": 0.0, "r²SCAN+rVV10": 0.0, "optB88-vdW": 0.0, "RPBE": 0.0}], "agreement": {"margin": 25.0, "all methods but RPBE": {"on_each_member's_sign": {"agree": 0, "disagree": 0, "too_close_to_tell": 2}, "on_each_pair's_order": {"agree": 0, "disagree": 0, "too_close_to_tell": 1}}, "all methods": {"on_each_member's_sign": {"agree": 0, "disagree": 0, "too_close_to_tell": 2}, "on_each_pair's_order": {"agree": 0, "disagree": 0, "too_close_to_tell": 1}}, "r²SCAN+rVV10 against rev-vdW-DF2": {"on_each_member's_sign": {"agree": 0, "disagree": 0, "too_close_to_tell": 2}, "on_each_pair's_order": {"agree": 0, "disagree": 0, "too_close_to_tell": 1}, "mean_difference": 0.0, "mean_absolute_difference_as_percent_of_the_mean_size": null, "mean_absolute_difference_in_changes_between_members_as_percent_of_their_mean_size": null}, "optB88-vdW against rev-vdW-DF2": {"on_each_member's_sign": {"agree": 0, "disagree": 0, "too_close_to_tell": 2}, "on_each_pair's_order": {"agree": 0, "disagree": 0, "too_close_to_tell": 1}, "mean_difference": 0.0, "mean_absolute_difference_as_percent_of_the_mean_size": null, "mean_absolute_difference_in_changes_between_members_as_percent_of_their_mean_size": null}, "RPBE against rev-vdW-DF2": {"on_each_member's_sign": {"agree": 0, "disagree": 0, "too_close_to_tell": 2}, "on_each_pair's_order": {"agree": 0, "disagree": 0, "too_close_to_tell": 1}, "mean_difference": 12.5, "mean_absolute_difference_as_percent_of_the_mean_size": null, "mean_absolute_difference_in_changes_between_members_as_percent_of_their_mean_size": null}}}]}